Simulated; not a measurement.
{"series": "Paramagnetic pairs with a vacancy of Si in 4H-SiC, at the charge +1", "what_changes": "its partner (a small v is a vacancy)", "about": "These values are gathered from the members' own records, and the series may have further members that aren't given here. A pair of members is compared in the methods that have both. The methods disagree on it if two put it in opposite orders, each by more than any stated margin, and it's otherwise too close to tell if one is within that margin. Signs are counted likewise. A percentage is null where the mean size is within the margin. Agreement between methods doesn't show that they're right.", "quantities": [{"quantity": "the principal hyperfine coupling of ¹³C, for the shell and along the axis where it's largest in HSE06, in MHz", "methods_and_checks": ["These are calculated by DFT in VASP, in HSE06, a dielectric-dependent PBE0, r²SCAN and PBEsol, all at HSE06's static structure, with no spin–orbit coupling. Even in the hybrids, a small isotropic part can be off by tens of per cent or more for that reason, as each record's tests on radicals show. Each cell has one k-point. For the same spin density a coupling goes as 1/S. Against measured couplings, HSE06's median error in size was 7% for nuclei other than transition-metal guests' own, which passed our check, and 39% for those, which missed it: d³ and d⁵ ions were too small, and the d⁷ and d⁸ ions of Co, Ni and Cu too large."], "members": [{"member": "Cl_C, S = 1", "note": "on the hexagonal site of Si and the quasi-cubic site of C; another state is close", "HSE06": 109.0, "DD-PBE0": 101.0, "r²SCAN": 127.0, "PBEsol": 86.8}, {"member": "F_C, S = 1", "note": "on the hexagonal site of Si and the quasi-cubic site of C", "HSE06": 115.0, "DD-PBE0": 108.0, "r²SCAN": 132.0, "PBEsol": 95.6}, {"member": "Mg_Si, S = 3/2", "note": "on the quasi-cubic site of Si and the quasi-cubic site of Si; another state is close", "HSE06": 77.9, "DD-PBE0": 74.6, "r²SCAN": 95.7, "PBEsol": 66.2}, {"member": "O_C, S = 3/2", "note": "on the hexagonal site of C and the quasi-cubic site of Si; another state is lower", "HSE06": 76.6, "DD-PBE0": 73.4, "r²SCAN": 94.5, "PBEsol": 64.7}, {"member": "O_i, S = 1/2", "note": "on the hexagonal site of Si; perhaps not the lowest state", "HSE06": 221.0, "DD-PBE0": 209.0, "r²SCAN": 273.0, "PBEsol": 176.0}, {"member": "S_C, S = 3/2", "note": "on the hexagonal site of Si and the quasi-cubic site of C; another state is close", "HSE06": 77.0, "DD-PBE0": 73.4, "r²SCAN": 95.1, "PBEsol": 64.4}, {"member": "v_C, S = 3/2", "note": "on the hexagonal site of C and the hexagonal site of Si; another state is lower", "HSE06": 77.5, "DD-PBE0": 74.2, "r²SCAN": 95.7, "PBEsol": 65.8}], "agreement": {"margin": 1.0, "all methods": {"on_each_member's_sign": {"agree": 7, "disagree": 0}, "on_each_pair's_order": {"agree": 16, "disagree": 0, "too_close_to_tell": 5}}, "DD-PBE0 against HSE06": {"on_each_member's_sign": {"agree": 7, "disagree": 0}, "on_each_pair's_order": {"agree": 16, "disagree": 0, "too_close_to_tell": 5}, "mean_difference": -5.77, "mean_absolute_difference_as_percent_of_the_mean_size": 5.4, "mean_absolute_difference_in_changes_between_members_as_percent_of_their_mean_size": 7.3}, "r²SCAN against HSE06": {"on_each_member's_sign": {"agree": 7, "disagree": 0}, "on_each_pair's_order": {"agree": 16, "disagree": 0, "too_close_to_tell": 5}, "mean_difference": 22.7, "mean_absolute_difference_as_percent_of_the_mean_size": 21.1, "mean_absolute_difference_in_changes_between_members_as_percent_of_their_mean_size": 19.6}, "PBEsol against HSE06": {"on_each_member's_sign": {"agree": 7, "disagree": 0}, "on_each_pair's_order": {"agree": 16, "disagree": 0, "too_close_to_tell": 5}, "mean_difference": -19.2, "mean_absolute_difference_as_percent_of_the_mean_size": 17.8, "mean_absolute_difference_in_changes_between_members_as_percent_of_their_mean_size": 23.7}}}, {"quantity": "the principal hyperfine coupling of ²⁹Si, for the shell and along the axis where it's largest in HSE06, in MHz", "methods_and_checks": ["These are calculated by DFT in VASP, in HSE06, a dielectric-dependent PBE0, r²SCAN and PBEsol, all at HSE06's static structure, with no spin–orbit coupling. Even in the hybrids, a small isotropic part can be off by tens of per cent or more for that reason, as each record's tests on radicals show. Each cell has one k-point. For the same spin density a coupling goes as 1/S. Against measured couplings, HSE06's median error in size was 7% for nuclei other than transition-metal guests' own, which passed our check, and 39% for those, which missed it: d³ and d⁵ ions were too small, and the d⁷ and d⁸ ions of Co, Ni and Cu too large."], "members": [{"member": "Cl_C, S = 1", "note": "on the hexagonal site of Si and the quasi-cubic site of C; another state is close", "HSE06": 14.0, "DD-PBE0": 12.6, "r²SCAN": 13.5, "PBEsol": 10.1}, {"member": "F_C, S = 1", "note": "on the hexagonal site of Si and the quasi-cubic site of C", "HSE06": 13.1, "DD-PBE0": 11.9, "r²SCAN": 12.8, "PBEsol": 9.75}, {"member": "Mg_Si, S = 3/2", "note": "on the quasi-cubic site of Si and the quasi-cubic site of Si; another state is close", "HSE06": 19.7, "DD-PBE0": 17.3, "r²SCAN": 18.7, "PBEsol": 12.7}, {"member": "O_C, S = 3/2", "note": "on the hexagonal site of C and the quasi-cubic site of Si; another state is lower", "HSE06": 11.7, "DD-PBE0": 10.7, "r²SCAN": 11.7, "PBEsol": 8.8}, {"member": "O_i, S = 1/2", "note": "on the hexagonal site of Si; perhaps not the lowest state", "HSE06": 33.4, "DD-PBE0": 30.2, "r²SCAN": 33.2, "PBEsol": 23.3}, {"member": "S_C, S = 3/2", "note": "on the hexagonal site of Si and the quasi-cubic site of C; another state is close", "HSE06": 11.7, "DD-PBE0": 10.7, "r²SCAN": 11.8, "PBEsol": 8.64}, {"member": "v_C, S = 3/2", "note": "on the hexagonal site of C and the hexagonal site of Si; another state is lower", "HSE06": 11.3, "DD-PBE0": 10.3, "r²SCAN": 11.3, "PBEsol": 8.27}], "agreement": {"margin": 1.0, "all methods": {"on_each_member's_sign": {"agree": 7, "disagree": 0}, "on_each_pair's_order": {"agree": 15, "disagree": 0, "too_close_to_tell": 6}}, "DD-PBE0 against HSE06": {"on_each_member's_sign": {"agree": 7, "disagree": 0}, "on_each_pair's_order": {"agree": 17, "disagree": 0, "too_close_to_tell": 4}, "mean_difference": -1.6, "mean_absolute_difference_as_percent_of_the_mean_size": 9.7, "mean_absolute_difference_in_changes_between_members_as_percent_of_their_mean_size": 11.6}, "r²SCAN against HSE06": {"on_each_member's_sign": {"agree": 7, "disagree": 0}, "on_each_pair's_order": {"agree": 16, "disagree": 0, "too_close_to_tell": 5}, "mean_difference": -0.271, "mean_absolute_difference_as_percent_of_the_mean_size": 1.8, "mean_absolute_difference_in_changes_between_members_as_percent_of_their_mean_size": 5.4}, "PBEsol against HSE06": {"on_each_member's_sign": {"agree": 7, "disagree": 0}, "on_each_pair's_order": {"agree": 16, "disagree": 0, "too_close_to_tell": 5}, "mean_difference": -4.76, "mean_absolute_difference_as_percent_of_the_mean_size": 29.0, "mean_absolute_difference_in_changes_between_members_as_percent_of_their_mean_size": 35.9}}}]}